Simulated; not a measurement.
{"formula": "VW2Al8", "space_group": "C2/m", "property": "magnetic ground state among collinear orders", "method": {"name": "r²SCAN", "program": "dft", "known_error": "On metals of V to Ni other than oxides and halides in our tests, it told rightly whether a magnet has a net moment or is an antiferromagnet in 82 of 96, made strong magnets' net moments 14% too large on average, and gave moments to 13 of 22 that have no magnetic order. Its competing phases and elements may have used any of our builds. Put on one zero, their energies agreed within 0.13 meV per atom in nine of ten, but about one magnetic run in fifty ended in another state."}, "notes": ["The moments are spins alone, and a site's is that within a sphere whose radius is about 0.4 of its atom's shortest bond.", "The values with spin–orbit coupling rest on a further run, with no atom moved and the spins started along c. All the others leave it out.", "Moments that are too large can reverse the polarisation's sign, as they do in iron.", "In our tests r²SCAN made most magnetic metals' net moments too large, a few by over half. A weak moment can be several times too large, and even a large one may not be real."], "caution": "Some of these results are doubtful; see the notes after them.", "values": {"magnetic_order": "ferromagnetic", "kind_of_order_is_decided_in_this_method": true, "net_moment_μB_per_formula_unit": 0.88, "magnetisation_T": 0.063, "site_moments_μB": {"V": 0.46, "W": 0.11}, "spin_polarisation_at_fermi_level_percent": -45, "with_spin_orbit": {"sizes_of_spin_moments_μB": {"V": 0.42}, "net_spin_moment_μB_per_formula_unit": 0.79}, "without_it_on_the_same_k_points": {"sizes_of_spin_moments_μB": {"V": 0.45}, "net_spin_moment_μB_per_formula_unit": 0.88}, "list_of_orders": [{"order": "parallel spins", "energy_meV_per_magnetic_atom": 0}, {"order": "spins opposed in all of the V–V pairs at 4.91 Å and none at 9.94 Å (0.4 μB on V)", "energy_meV_per_magnetic_atom": 11.6}, {"order": "spins opposed in all of the V–V pairs at 4.91 Å and all at 9.94 Å", "energy_meV_per_magnetic_atom": 12.6}, {"order": "spins opposed in none of the V–V pairs at 4.91 Å and all at 9.94 Å (0.3 μB on V)", "energy_meV_per_magnetic_atom": 12.7}]}, "structure": {"cell": {"a": 9.124, "b": 3.654, "c": 9.944, "beta": 101.54}, "sites": [["V", "2a", 0, 0, 0], ["W", "4i", 0.0928, 0, 0.6535], ["Al", "4i", 0.1858, 0, 0.2735], ["Al", "4i", 0.2735, 0, 0.9111], ["Al", "4i", 0.3675, 0, 0.5435], ["Al", "4i", 0.4576, 0, 0.1754]], "relaxed_in": "r²SCAN", "starting_structure": "a guess, made by putting other elements into another crystal's structure, and relaxing or resizing it with learned potentials"}, "ground_state": {"method": "r²SCAN", "program": "dft", "energy_above_hull_meV_per_atom": 19}, "notes_on_the_results": {"notes": ["By their coarse meshes of k-points, the list's energies can be several meV off.", "The polarisation is averaged over about 0.1 eV, and is negative since it favours the minority spin.", "DFT often gives a metal weak moments that the real one lacks, so this one's may not be real.", "This is the lowest state found from ten collinear starts. The list's distances and energies, per V, are from rougher runs with fewer k-points, on the structure relaxed from parallel spins. With the two compared states relaxed and with the full k-points, the best other state lies 9.6 meV per V higher. The list leaves out the state without moments, which lies at +14.1."]}}